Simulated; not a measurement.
{"series": "Adsorption of H2O on hydroxylated HfO₂", "what_changes": "its form and face", "about": "These values are gathered from the members' own records, and the series may have further members that aren't given here. A pair of members is compared in the methods that have both. The methods disagree on it if two put it in opposite orders, each by more than any stated margin, and it's otherwise too close to tell if one is within that margin. Signs are counted likewise. A percentage is null where the mean size is within the margin. Agreement between methods doesn't show that they're right.", "quantities": [{"quantity": "adsorption energy, in eV", "methods_and_checks": ["Plane-wave PAW DFT, with one adsorbate in a periodic slab's cell. A learned potential proposed the poses, r²SCAN+rVV10 relaxed the best, and the other functionals took its lowest structure, which they relaxed again on metals and left as it was elsewhere, so another form may be lower in them. Each value is for the lowest structure found in which the adsorbate stays whole, counted from the clean slab and the free adsorbate, and is negative for binding. A member that reacted in every start, or in effect in its lowest structure, is missing. Reactions weren't searched for and no barrier was calculated, so a member with no remark on a lower product may be only metastable too. Members can also differ in their cell, as each one's coverage shows, and unlike surfaces in their slab's thickness and in how fully they're ended."], "members": [{"member": "hydroxylated monoclinic HfO₂(-111), with 2.3 terminal OH and 2.3 bridging OH per nm²", "note": "0.8 per nm²; O bonded to the surface's Hf at 2.29 Å, hydrogen-bonded; its class is unchecked against measurements", "r²SCAN+rVV10": -1.4, "rev-vdW-DF2": -1.23, "RPBE-D3": -1.11, "HSE06-D3": -1.31, "ωB97M-V": -1.38}, {"member": "hydroxylated monoclinic HfO₂(001), with 7.6 bridging OH per nm²", "note": "0.9 per nm²; O bonded to the surface's Hf at 2.34 Å, hydrogen-bonded; its class is unchecked against measurements", "r²SCAN+rVV10": -1.01, "rev-vdW-DF2": -0.84, "RPBE-D3": -0.73, "HSE06-D3": -0.88, "ωB97M-V": -0.97}, {"member": "amorphous HfO₂ with 6.7 OH per nm²", "note": "0.8 per nm²; O bonded to the surface's Hf at 2.33 Å, hydrogen-bonded, reaching below the outermost atoms; its class is unchecked against measurements", "r²SCAN+rVV10": -0.96, "rev-vdW-DF2": -0.8, "RPBE-D3": -0.66, "HSE06-D3": -0.85, "ωB97M-V": -0.9}], "agreement": {"margin": 0.05, "all methods": {"on_each_member's_sign": {"agree": 3, "disagree": 0}, "on_each_pair's_order": {"agree": 2, "disagree": 0, "too_close_to_tell": 1}}, "rev-vdW-DF2 against r²SCAN+rVV10": {"on_each_member's_sign": {"agree": 3, "disagree": 0}, "on_each_pair's_order": {"agree": 2, "disagree": 0, "too_close_to_tell": 1}, "mean_difference": 0.167, "mean_absolute_difference_as_percent_of_the_mean_size": 14.8, "mean_absolute_difference_in_changes_between_members_as_percent_of_their_mean_size": 2.3}, "RPBE-D3 against r²SCAN+rVV10": {"on_each_member's_sign": {"agree": 3, "disagree": 0}, "on_each_pair's_order": {"agree": 2, "disagree": 0, "too_close_to_tell": 1}, "mean_difference": 0.29, "mean_absolute_difference_as_percent_of_the_mean_size": 25.8, "mean_absolute_difference_in_changes_between_members_as_percent_of_their_mean_size": 4.5}, "HSE06-D3 against r²SCAN+rVV10": {"on_each_member's_sign": {"agree": 3, "disagree": 0}, "on_each_pair's_order": {"agree": 2, "disagree": 0, "too_close_to_tell": 1}, "mean_difference": 0.11, "mean_absolute_difference_as_percent_of_the_mean_size": 9.8, "mean_absolute_difference_in_changes_between_members_as_percent_of_their_mean_size": 9.1}, "ωB97M-V against r²SCAN+rVV10": {"on_each_member's_sign": {"agree": 3, "disagree": 0}, "on_each_pair's_order": {"agree": 2, "disagree": 0, "too_close_to_tell": 1}, "mean_difference": 0.04, "mean_absolute_difference_as_percent_of_the_mean_size": 3.6, "mean_absolute_difference_in_changes_between_members_as_percent_of_their_mean_size": 9.1}}}]}